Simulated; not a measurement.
{"series": "Ordered monolayers: R = butyl; Si(110), with one H on each top Si atom; 4.79 molecules per nm²", "what_changes": "the head", "about": "These values are gathered from the members' own records, and the series may have further members that aren't given here. A pair of members is compared in the methods that have both. The methods disagree on it if two put it in opposite orders, each by more than any stated margin, and it's otherwise too close to tell if one is within that margin. Signs are counted likewise. A percentage is null where the mean size is within the margin. Agreement between methods doesn't show that they're right.", "quantities": [{"quantity": "the energy of the equation, per molecule, in eV", "methods_and_checks": ["Plane-wave PAW DFT in VASP 6.6.1, at 0 K with no vibrations. rev-vdW-DF2 relaxed the structures, and r²SCAN+rVV10, optB88-vdW and BEEF-vdW are single points on those. These calculations missed our marks against measured monolayers, as their changes of work function are off by 69 to 87%, mostly too negative, and their energies are unchecked. A second, harder search of 55 random layers found a packing over 0.1 eV lower for 3 of them, by up to 0.3 eV (16%). It moved their changes of work function, which depend strongly on the packing, by about 0.14 eV (12%) on average, and by up to 1.6 eV."], "members": [{"member": "Si–H* + R–CH=CH₂ → Si–CH₂CH₂R*", "rev-vdW-DF2": -1.66, "r²SCAN+rVV10": -1.72, "optB88-vdW": -1.78, "BEEF-vdW": -1.38}, {"member": "Si–H* + R–C≡CH → Si–CH=CHR*", "rev-vdW-DF2": -2.25, "r²SCAN+rVV10": -2.33, "optB88-vdW": -2.38, "BEEF-vdW": -2.04}], "agreement": {"margin": 0.1, "all methods": {"on_each_member's_sign": {"agree": 2, "disagree": 0}, "on_each_pair's_order": {"agree": 1, "disagree": 0}}, "r²SCAN+rVV10 against rev-vdW-DF2": {"on_each_member's_sign": {"agree": 2, "disagree": 0}, "on_each_pair's_order": {"agree": 1, "disagree": 0}, "mean_difference": -0.07, "mean_absolute_difference_as_percent_of_the_mean_size": 3.6, "mean_absolute_difference_in_changes_between_members_as_percent_of_their_mean_size": 3.4}, "optB88-vdW against rev-vdW-DF2": {"on_each_member's_sign": {"agree": 2, "disagree": 0}, "on_each_pair's_order": {"agree": 1, "disagree": 0}, "mean_difference": -0.125, "mean_absolute_difference_as_percent_of_the_mean_size": 6.4, "mean_absolute_difference_in_changes_between_members_as_percent_of_their_mean_size": 1.7}, "BEEF-vdW against rev-vdW-DF2": {"on_each_member's_sign": {"agree": 2, "disagree": 0}, "on_each_pair's_order": {"agree": 1, "disagree": 0}, "mean_difference": 0.245, "mean_absolute_difference_as_percent_of_the_mean_size": 12.5, "mean_absolute_difference_in_changes_between_members_as_percent_of_their_mean_size": 11.9}}}, {"quantity": "the change of work function, in eV", "methods_and_checks": ["Plane-wave PAW DFT in VASP 6.6.1, at 0 K with no vibrations. rev-vdW-DF2 relaxed the structures, and r²SCAN+rVV10, optB88-vdW and BEEF-vdW are single points on those. These calculations missed our marks against measured monolayers, as their changes of work function are off by 69 to 87%, mostly too negative, and their energies are unchecked. A second, harder search of 55 random layers found a packing over 0.1 eV lower for 3 of them, by up to 0.3 eV (16%). It moved their changes of work function, which depend strongly on the packing, by about 0.14 eV (12%) on average, and by up to 1.6 eV."], "members": [{"member": "Si–H* + R–CH=CH₂ → Si–CH₂CH₂R*", "rev-vdW-DF2": -0.7, "r²SCAN+rVV10": -0.7, "optB88-vdW": -0.69, "BEEF-vdW": -0.68}, {"member": "Si–H* + R–C≡CH → Si–CH=CHR*", "rev-vdW-DF2": -1.09, "r²SCAN+rVV10": -1.12, "optB88-vdW": -1.08, "BEEF-vdW": -1.07}], "agreement": {"margin": 0.3, "all methods": {"on_each_member's_sign": {"agree": 2, "disagree": 0}, "on_each_pair's_order": {"agree": 1, "disagree": 0}}, "r²SCAN+rVV10 against rev-vdW-DF2": {"on_each_member's_sign": {"agree": 2, "disagree": 0}, "on_each_pair's_order": {"agree": 1, "disagree": 0}, "mean_difference": -0.015, "mean_absolute_difference_as_percent_of_the_mean_size": 1.7, "mean_absolute_difference_in_changes_between_members_as_percent_of_their_mean_size": 7.7}, "optB88-vdW against rev-vdW-DF2": {"on_each_member's_sign": {"agree": 2, "disagree": 0}, "on_each_pair's_order": {"agree": 1, "disagree": 0}, "mean_difference": 0.01, "mean_absolute_difference_as_percent_of_the_mean_size": 1.1, "mean_absolute_difference_in_changes_between_members_as_percent_of_their_mean_size": 0.0}, "BEEF-vdW against rev-vdW-DF2": {"on_each_member's_sign": {"agree": 2, "disagree": 0}, "on_each_pair's_order": {"agree": 1, "disagree": 0}, "mean_difference": 0.02, "mean_absolute_difference_as_percent_of_the_mean_size": 2.2, "mean_absolute_difference_in_changes_between_members_as_percent_of_their_mean_size": 0.0}}}]}